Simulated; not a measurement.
{"material": "I4₁md TaP(001) on R-3c Ga₂O₃(01-12)", "family": "metals on semiconductors and insulators", "design": {"substrate": "Ga2O3 R-3c", "film": "TaP", "fit": 1}, "method": "One abrupt interface between two stoichiometric slabs in vacuum, at 0 K, with the film strained to the substrate. The bulk runs that line the slabs up are on that build too, but HSE06's edges are from an earlier one, and keep the places that they have there against the middle of r²SCAN+rVV10's gap. Indices are on the axes of each space group's standard setting. Each crystal was relaxed beforehand in r²SCAN+rVV10 in VASP. The learned potential PET-MAD ranked its faces and endings, and with D3 chose the arrangement, and but for magnetic metals and some other magnets set the film's thinning and inner displacements and each slab's far face, which DFT holds as they are. On earlier builds of our DFT code (PAW, 480 eV, dipole correction), r²SCAN+rVV10 first relaxed up to 6 Å on each side of the interface, and the same atoms of each slab alone, for up to three pairs of endings. The reported pair is the one that then had the highest work of separation less the cost of its two cuts, which is the potential's less what the bare slabs gain in DFT. The (001) of TaP is cut with its metal outermost. Wherever its bare slab's outer plane isn't yet wholly of P, the method starts that slab again with its outer bilayer slid and turned over, so that each Ta lies over an atom of P in the next bilayer, and each P over one of Ta. The film is then joined to the substrate again. PET-MAD, with D3, tries 48 placings of the two relaxed slabs as rigid bodies, and r²SCAN+rVV10 relaxes the best. That cell ends 0.94 J/m² above the first, so the first is reported. In the reported joined cell, TaP's outer plane is still wholly of Ta. The other bare slab is the search's own, and may not be its lowest. Band edges are those of the unstrained bulk crystals in HSE06, plus any spin–orbit shift, lined up by the atoms' potentials in each slab's middle, and followed to the interface along any field there. The spin–orbit shifts of Ga₂O₃ are from r²SCAN in VASP.", "check_against_measurements": {"summary": "The barriers were compared with published measurements on 249 pairs, whatever face was measured and with a pair's two barriers related by its measured gap, and were 0.45 eV off for electrons and 0.53 for holes (root mean square), with the largest misses on wide gaps. Their differences between two substrates under one metal beat predicting none, though for electrons only narrowly without the gaps of over 5 eV, but those between two metals on one substrate didn't: they were 0.44 eV off against 0.38, though 70% of those measured at 0.2 eV or more had the right sign. The works were compared with those of 62 pairs, mostly from liquid drops on ceramics or glass and then raised by 28% (the median by which the solid metals' calculated surface energies exceed their liquids' measured surface tensions), and were 0.76 J/m² too high on average, most of all on nitrides, SiC and diamond, and their differences were worse than predicting none (1.04 against 0.54 J/m²). The dipole is unchecked. Where two metals' barriers were calculated to differ by 0.65 eV or more, the measured difference was typically a third of that, so a ranking of metals is the calculation's, and may not hold in real contacts. The 25 electron barriers that were calculated at 0.6 eV or less, with 1.5 eV or more for holes, were 0.5 eV too low on average. About a fifth of the library was added after this comparison: most of its magnets, ordered alloys and semimetals, every crystal of over 24 atoms, and those with Pr, Nd or a noble gas. Eleven electron barriers with those metals, seven of them Cr's, were then 0.77 eV off, or 0.43 without Cr on BN, which was 2.2 eV too low. Three more were stopped unfinished.", "properties": {"electron barrier": {"bar": "missed, with an error in a change of substrate of 0.63 eV, against a bar of 0.40 and 1.31 for predicting no change", "least_change_taken_as_resolved": "0.65 eV"}, "hole barrier": {"bar": "missed, with an error in a change of substrate of 0.80 eV, against a bar of 0.40 and 1.71 for predicting no change", "least_change_taken_as_resolved": "0.8 eV"}}, "failed": {"a barrier's change between two metals on one substrate": "an error of 0.44 eV, against a bar of 0.40 and 0.38 for predicting no change", "work of separation": "an error in a change of 1.04 J/m², against a bar of 0.45 and 0.54 for predicting no change"}}, "known_limit": "Against measurements of liquid metals on crystals with a gap, this method's works of separation did worse than predicting no change. They are those of ideal, clean faces, and can be many times the measured ones, above all on diamond, SiC and nitrides. Our DFT code often warns that a k-mesh, which is shifted off Γ, lacks the crystal's symmetry. For 107 bulk crystals with that warning, the HSE06 gaps were within 0.1 eV of VASP's. Its effect on the slabs is untested.", "warnings": ["Nothing tests how far the two crystals would react in time, or whether this interface could be grown. Other faces, endings or oxygen contents can give very different values."], "caution": "Some of these results are doubtful; see the notes after them.", "substrate": {"formula": "Ga2O3", "space_group": "R-3c", "lattice_lengths_A": [4.985, 4.985, 13.421], "face": "(01-12)", "cells_in_the_ending": 1, "outer_planes_before_relaxing": "O₂, Ga₂ at 0.3 Å, O₂ at 1.1 Å, Ga₂ at 1.9 Å", "on_the_relaxed_bare_face": "each element's outermost atom lies at a depth of 0.0 Å for O and 0.4 Å for Ga", "hse06_gap_eV": 4.63, "r2scan_rvv10_gap_without_spin_orbit_coupling_eV": 3.53, "spin_orbit_coupling_included": true, "bare_ionisation_energy_eV": 8.11, "bare_electron_affinity_eV": 3.48}, "film": {"formula": "TaP", "space_group": "I4_1md", "lattice_lengths_A": [3.318, 3.318, 11.35], "face": "(001)", "cells_in_the_ending": 1, "outer_planes_before_relaxing": "Ta, P at 0.9 Å, Ta at 2.8 Å", "on_the_relaxed_bare_face": "each element's outermost atom lies at a depth of 0.0 Å for P and 0.9 Å for Ta", "note": "The lattice lengths are the unstrained crystal's, and the bare levels the strained film's.", "bare_work_function_eV": 4.4}, "fit": "5 cells of TaP(001) on 2 of Ga₂O₃(01-12), with [120] along [20-2-1], in 53.0 Å² and 150 atoms; the film is strained by +1.4% and −5.0% in the plane and +1.9% along its normal", "values": {"electron_barrier_eV": 0.55, "hole_barrier_eV": 4.08, "work_of_separation_J_per_m2": 1.95, "shortest_distance_across_A": 2.07, "interface_dipole_eV": 0.38}, "standard_errors": {}, "definitions": {"electron_barrier_eV": "The substrate's conduction edge less the Fermi level.", "hole_barrier_eV": "The Fermi level less the substrate's valence edge.", "work_of_separation_J_per_m2": "The energy to part the interface into two relaxed slabs, with the film still strained.", "shortest_distance_across_A": "The shortest distance between an atom of the substrate and one of the film.", "interface_dipole_eV": "How far joining raises the film's levels against the substrate's, from where a common vacuum level puts them."}, "search": ["the learned potential PET-MAD, with D3's dispersion, relaxed 32 placings, and has a work of separation of 3.44 J/m² for this one, against its own bare slabs", "Ga₂O₃ ends, before relaxing and in one cell of its face, in O₂, Ga₂ at 0.3 Å, O₂ at 1.1 Å, Ga₂ at 1.9 Å", "TaP ends, before relaxing and in one cell of its face, in Ta, P at 0.9 Å, Ta at 2.8 Å"], "other_endings": [], "bonding": "shortest distance across 2.07 Å (Ta–O, the film's atom first); contacts within 1.17 times their covalent radii and 0.7 Å of both atoms' shortest: Ta–O 15.1 per nm² at 2.07–2.47 Å, Ta–Ga 9.4 per nm² at 2.46–2.86 Å", "structure": {"cell_A": [[4.985, 5.32, 0.0], [-4.985, 5.32, 0.0], [0.0, 0.0, 44.8]], "symbols": "O O Ga Ga O O Ga Ga O O O O Ga Ga O O Ga Ga O O O O Ga Ga O O Ga Ga O O O O Ga Ga O O Ga Ga O O O O Ga Ga O O Ga Ga O O O O Ga Ga O O Ga Ga O O O O Ga Ga O O Ga Ga O O O O Ga Ga O O Ga Ga O O O O Ga Ga O O Ga Ga O O O O Ga Ga O O Ga Ga O O P Ta P Ta P Ta P Ta P Ta P Ta P Ta P Ta P Ta P Ta P Ta P Ta P Ta P Ta P Ta P Ta P Ta P Ta P Ta P Ta P Ta P Ta P Ta P Ta P Ta", "substrate_atoms": 100, "positions_from_the_learned_potential_A": [[0.73, 3.52, 6.84], [-3.22, 6.18, 6.84], [2.32, 2.64, 7.26], [-4.81, 5.3, 7.26], [-0.96, 6.75, 7.82], [3.45, 4.09, 7.82], [-0.04, 8.25, 8.64], [-2.45, 5.59, 8.64], [1.71, 2.19, 9.07], [0.78, 4.85, 9.07], [-1.72, 5.75, 10.42], [-0.77, 8.41, 10.42], [0.0, 10.3, 10.79], [-2.49, 7.65, 10.79], [1.51, 3.79, 11.55], [0.98, 1.13, 11.55], [2.49, 5.26, 12.31], [-0.0, 7.92, 12.31], [-0.76, 9.82, 12.65], [-1.74, 7.16, 12.65], [0.76, 2.76, 14.08], [-3.25, 5.42, 14.08], [-2.49, 7.32, 14.42], [-0.0, 9.98, 14.42], [-0.98, 6.13, 15.18], [-1.51, 8.79, 15.18], [-0.0, 7.6, 15.94], [2.49, 4.94, 15.94], [-3.25, 6.84, 16.28], [0.76, 4.18, 16.28], [3.25, 5.1, 17.71], [-0.76, 7.76, 17.71], [-0.0, 9.65, 18.05], [-2.49, 6.99, 18.05], [1.52, 3.13, 18.86], [-4.01, 5.79, 18.87], [2.5, 4.61, 19.56], [-0.02, 7.27, 19.56], [-0.76, 9.15, 19.89], [-1.75, 6.5, 19.93], [0.75, 2.14, 21.44], [1.74, 4.79, 21.41], [-2.5, 6.7, 21.68], [0.05, 9.29, 21.59], [-0.93, 5.47, 22.36], [-1.45, 8.12, 22.34], [-0.1, 6.95, 23.42], [2.73, 4.19, 23.28], [-2.95, 6.4, 23.87], [0.93, 3.7, 23.86], [0.73, 8.84, 6.84], [1.76, 6.18, 6.84], [2.32, 7.96, 7.26], [0.18, 5.3, 7.26], [-0.96, 1.43, 7.82], [-1.53, 4.09, 7.82], [-0.04, 2.93, 8.64], [2.54, 5.59, 8.64], [1.71, 7.51, 9.07], [-4.2, 4.85, 9.07], [3.26, 5.75, 10.42], [-0.77, 3.09, 10.42], [0.0, 4.99, 10.79], [2.49, 7.65, 10.79], [-3.47, 3.79, 11.55], [0.98, 6.45, 11.55], [-2.49, 5.26, 12.31], [-0.0, 2.6, 12.31], [-0.76, 4.5, 12.65], [3.25, 7.16, 12.65], [0.76, 8.08, 14.08], [1.74, 5.42, 14.08], [2.49, 7.32, 14.42], [-0.0, 4.66, 14.42], [4.01, 6.13, 15.18], [-1.51, 3.47, 15.18], [-0.0, 2.28, 15.94], [-2.49, 4.94, 15.94], [1.74, 6.84, 16.28], [0.76, 9.5, 16.28], [-1.74, 5.1, 17.71], [-0.76, 2.44, 17.71], [-0.0, 4.33, 18.05], [2.49, 6.99, 18.05], [1.52, 8.46, 18.87], [0.98, 5.79, 18.85], [-2.48, 4.63, 19.58], [-0.01, 1.96, 19.57], [-0.75, 3.85, 19.9], [3.25, 6.49, 19.89], [0.73, 7.45, 21.38], [-3.25, 4.82, 21.48], [2.4, 6.66, 21.57], [0.04, 4.02, 21.62], [3.96, 5.4, 22.28], [-1.56, 2.82, 22.25], [-0.32, 1.59, 23.1], [-2.32, 4.38, 23.25], [1.81, 6.5, 23.86], [0.71, 8.87, 23.84], [0.47, 7.14, 37.97], [-0.53, 9.27, 37.0], [0.97, 8.74, 35.04], [-1.03, 7.68, 34.04], [-0.53, 9.27, 32.17], [0.46, 7.15, 31.19], [-1.04, 7.68, 29.27], [0.96, 8.74, 28.31], [0.41, 7.13, 26.47], [1.43, 5.04, 25.44], [3.46, 6.08, 37.97], [-2.52, 2.88, 37.0], [-1.03, 2.36, 35.04], [1.96, 6.61, 34.04], [-2.53, 2.89, 32.17], [3.45, 6.08, 31.19], [1.96, 6.62, 29.27], [-1.03, 2.36, 28.29], [3.53, 6.1, 26.36], [-0.51, 9.25, 25.47], [-0.53, 3.95, 37.97], [-1.53, 6.07, 37.0], [-0.03, 5.55, 35.04], [-2.03, 4.49, 34.04], [-1.53, 6.08, 32.17], [-0.53, 3.95, 31.19], [-2.03, 4.48, 29.27], [-0.04, 5.53, 28.31], [-0.61, 3.95, 26.39], [0.58, 1.92, 25.38], [2.46, 2.88, 37.97], [1.46, 5.01, 37.0], [2.96, 4.49, 35.04], [0.96, 3.42, 34.04], [1.46, 5.02, 32.17], [2.46, 2.89, 31.19], [0.96, 3.42, 29.27], [2.95, 4.52, 28.3], [2.5, 2.93, 26.47], [-1.61, 6.09, 25.49], [-3.52, 5.01, 37.97], [0.47, 1.82, 37.0], [-3.02, 6.61, 35.04], [-0.03, 0.23, 34.04], [0.46, 1.83, 32.17], [-3.53, 5.02, 31.19], [-0.04, 0.24, 29.27], [-3.02, 6.61, 28.3], [-3.56, 5.0, 26.45], [-2.62, 2.81, 25.37]], "relaxed_positions_A": [[0.73, 3.52, 6.84], [-3.22, 6.18, 6.84], [2.32, 2.64, 7.26], [-4.81, 5.3, 7.26], [-0.96, 6.75, 7.82], [3.45, 4.09, 7.82], [-0.04, 8.25, 8.64], [-2.45, 5.59, 8.64], [1.71, 2.19, 9.07], [0.78, 4.85, 9.07], [-1.72, 5.75, 10.42], [-0.77, 8.41, 10.42], [0.0, 10.3, 10.79], [-2.49, 7.65, 10.79], [1.51, 3.79, 11.55], [0.98, 1.13, 11.55], [2.49, 5.26, 12.31], [0.0, 7.92, 12.31], [-0.76, 9.82, 12.65], [-1.74, 7.16, 12.65], [0.76, 2.76, 14.08], [-3.25, 5.42, 14.08], [-2.49, 7.32, 14.42], [0.0, 9.98, 14.42], [-0.98, 6.13, 15.18], [-1.51, 8.79, 15.18], [0.0, 7.6, 15.94], [2.49, 4.94, 15.94], [-3.25, 6.84, 16.28], [0.76, 4.18, 16.28], [3.25, 5.1, 17.71], [-0.76, 7.76, 17.71], [0.0, 9.65, 18.05], [-2.49, 6.99, 18.05], [1.52, 3.14, 18.83], [-4.01, 5.8, 18.84], [2.51, 4.61, 19.58], [-0.02, 7.26, 19.56], [-0.74, 9.17, 19.87], [-1.76, 6.51, 19.91], [0.75, 2.12, 21.4], [1.73, 4.78, 21.36], [-2.5, 6.68, 21.69], [0.05, 9.28, 21.61], [-0.94, 5.48, 22.33], [-1.45, 8.11, 22.29], [-0.11, 6.95, 23.42], [2.72, 4.16, 23.25], [-2.98, 6.43, 23.81], [0.88, 3.7, 23.75], [0.73, 8.84, 6.84], [1.76, 6.18, 6.84], [2.32, 7.96, 7.26], [0.18, 5.3, 7.26], [-0.96, 1.43, 7.82], [-1.53, 4.09, 7.82], [-0.04, 2.93, 8.64], [2.54, 5.59, 8.64], [1.71, 7.51, 9.07], [-4.2, 4.85, 9.07], [3.26, 5.75, 10.42], [-0.77, 3.09, 10.42], [0.0, 4.99, 10.79], [2.49, 7.65, 10.79], [-3.47, 3.79, 11.55], [0.98, 6.45, 11.55], [-2.49, 5.26, 12.31], [0.0, 2.6, 12.31], [-0.76, 4.5, 12.65], [3.25, 7.16, 12.65], [0.76, 8.08, 14.08], [1.74, 5.42, 14.08], [2.49, 7.32, 14.42], [0.0, 4.66, 14.42], [4.01, 6.13, 15.18], [-1.51, 3.47, 15.18], [0.0, 2.28, 15.94], [-2.49, 4.94, 15.94], [1.74, 6.84, 16.28], [0.76, 9.5, 16.28], [-1.74, 5.1, 17.71], [-0.76, 2.44, 17.71], [0.0, 4.33, 18.05], [2.49, 6.99, 18.05], [1.53, 8.48, 18.82], [0.98, 5.8, 18.81], [-2.48, 4.62, 19.6], [-0.01, 1.95, 19.58], [-0.73, 3.85, 19.89], [3.23, 6.51, 19.89], [0.75, 7.46, 21.31], [-3.25, 4.81, 21.44], [2.39, 6.64, 21.62], [0.04, 4.01, 21.66], [3.96, 5.41, 22.26], [-1.54, 2.83, 22.23], [-0.31, 1.59, 23.08], [-2.32, 4.37, 23.25], [1.8, 6.51, 23.74], [0.69, 8.92, 23.74], [0.45, 7.12, 37.97], [-0.54, 9.25, 37.01], [0.95, 8.72, 35.05], [-1.04, 7.66, 34.04], [-0.55, 9.26, 32.17], [0.45, 7.13, 31.19], [-1.05, 7.67, 29.27], [0.94, 8.73, 28.28], [0.42, 7.1, 26.43], [1.4, 5.03, 25.37], [3.44, 6.06, 37.97], [-2.54, 2.87, 37.01], [-1.04, 2.34, 35.05], [1.95, 6.6, 34.04], [-2.54, 2.87, 32.17], [3.44, 6.07, 31.19], [1.95, 6.61, 29.27], [-1.05, 2.33, 28.25], [3.52, 6.06, 26.32], [-0.5, 9.2, 25.4], [-0.55, 3.93, 37.97], [-1.54, 6.06, 37.01], [-0.05, 5.53, 35.05], [-2.04, 4.47, 34.04], [-1.55, 6.07, 32.17], [-0.55, 3.94, 31.19], [-2.05, 4.47, 29.26], [-0.05, 5.53, 28.29], [-0.61, 3.94, 26.37], [0.57, 1.92, 25.35], [2.44, 2.87, 37.97], [1.45, 4.99, 37.01], [2.94, 4.47, 35.05], [0.95, 3.4, 34.04], [1.44, 5.0, 32.17], [2.44, 2.87, 31.19], [0.95, 3.4, 29.26], [2.94, 4.5, 28.27], [2.5, 2.93, 26.43], [-1.61, 6.07, 25.44], [-3.54, 5.0, 37.97], [0.45, 1.8, 37.01], [-3.04, 6.6, 35.05], [-0.05, 0.21, 34.04], [0.45, 1.81, 32.17], [-3.54, 5.0, 31.19], [-0.05, 0.22, 29.26], [-3.04, 6.59, 28.27], [-3.57, 4.97, 26.4], [-2.59, 2.8, 25.34]], "largest_force_eV_per_A": 0.073}, "notes_on_the_results": {"warnings": ["TaP has few states at its Fermi level, which its faces, strain or doping can therefore move, and it's calculated without spin–orbit coupling.", "Alone, the slab of TaP has rearranged, moving an atom of Ta by 2.0 Å. Its bare levels are that slab's, and the work is measured against it.", "The new slab is one more start, and not a search of the face's reconstructions, and the second joined cell is one more placing. A lower joined cell would have a higher work, and could have another line-up and dipole. The comparison with measurements had each search's own bare slabs and joined cell, so it doesn't test a work that is found this way."]}, "run_times": ["structure search with the learned potential PET-MAD and D3 (150 atoms): 469 s on 16 vCPUs (AMD EPYC).", "r²SCAN+rVV10 potentials and edges of a bulk crystal in our DFT code (10 atoms): 5 s on 16 vCPUs (AMD EPYC).", "HSE06 band edges of a bulk crystal in our DFT code (10 atoms): 7 s on 16 vCPUs (AMD EPYC).", "r²SCAN+rVV10 relaxation of a slab in our DFT code, 3 runs (50 to 150 atoms): 90 to 397 s each on 16 vCPUs (Intel Xeon).", "r²SCAN+rVV10 single point of a slab in our DFT code, 2 runs (100 to 150 atoms): 350 to 584 s each on 60 vCPUs (AMD EPYC, Intel Xeon).", "r²SCAN+rVV10 single point of a slab in our DFT code (50 atoms): 149 s on 16 vCPUs (Intel Xeon).", "r²SCAN+rVV10 single point of a slab in our DFT code, 2 runs (150 atoms): 429 to 516 s each on 60 vCPUs (AMD EPYC).", "r²SCAN+rVV10 single point of a slab in our DFT code (100 atoms): 189 s on 32 vCPUs (Intel Xeon).", "r²SCAN+rVV10 single point of a slab in our DFT code, 2 runs (50 atoms): 108 to 139 s each on 16 vCPUs (AMD EPYC).", "potentials and band edges of a bulk crystal in our DFT code, in r²SCAN+rVV10 (10 atoms): 6 s on 16 vCPUs (AMD EPYC).", "r²SCAN+rVV10 relaxation of a slab in our DFT code (50 atoms): 96 s on 8 vCPUs (AMD EPYC).", "search of a film's placings with the learned potential PET-MAD and D3 (150 atoms): 60 s on 16 vCPUs (Intel Xeon).", "r²SCAN+rVV10 relaxation of a slab in our DFT code (150 atoms): 2,882 s on 16 vCPUs (Intel Xeon).", "HSE06 band edges of Ga₂O₃, at listed points and over the zone, in our DFT code (10 atoms): 16 s on 16 vCPUs (Intel Xeon)."]}